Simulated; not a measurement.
{"formula": "TiF4", "space_group": "P2_1/c", "property": "Bader charges", "method": {"name": "r²SCAN+rVV10, with Bader's analysis of the density", "program": "our DFT code", "known_error": "In our tests on over 100 crystals, our DFT code's and VASP's mean charges of an element differed by 0.01 e in the median, and by about 0.3 e at most, in perchlorates, where our DFT code's match a calculation with all the electrons."}, "notes": ["Sites are numbered by element in the order of the structure's list, and are given only where an element's atoms differ by 0.05 e or more.", "A Bader charge is not an oxidation state: in a salt it's usually smaller, and in an alloy it also counts how the atoms share the space.", "Our own script averages the atoms' charges, and gives any maximum of the density on a bond between two like atoms of a non-metal or metalloid to those atoms.", "The remaining notes are on the crystal's structure and ground state.", "The gap of a halide in r²SCAN+rVV10 is typically 25 to 35% too narrow, by our tests."], "caution": "The crystal's structure or ground state is in some doubt; see the notes after the results.", "structure": {"cell": {"a": 4.987, "b": 5.425, "c": 9.151, "beta": 97.23}, "sites": [["Ti", "4e", 0.1614, 0.1527, 0.1311], ["F", "4e", 0.0045, 0.6297, 0.7485], ["F", "4e", 0.206, 0.6076, 0.4935], ["F", "4e", 0.2504, 0.1228, 0.5106], ["F", "4e", 0.4709, 0.1029, 0.2383]], "relaxed_in": "r²SCAN+rVV10", "starting_structure": "a guess, made by putting other elements into another crystal's structure, and relaxing or resizing it with learned potentials"}, "values": {"mean_charges_e": {"Ti": 2.52, "F": -0.63}, "charges_of_unlike_sites_e": {"F1": -0.7, "F2": -0.69, "F3": -0.56, "F4": -0.57}, "mean_basin_volumes_Å3": {"Ti": 6.7, "F": 13.7}}, "ground_state": {"method": "r²SCAN+rVV10", "program": "our DFT code", "energy_above_hull_meV_per_atom": 10, "magnetic_order": "none"}, "notes_on_the_results": {"notes": ["The remaining notes are on the crystal's structure and ground state.", "The crystal lies 10 meV per atom above another structure of this formula, one from our own calculations in space group P-42_1m."]}, "run_times": {"this_property": ["Our DFT code, r²SCAN+rVV10 single point with Bader charges (20 atoms, 168 k-points): 11 s on 16 vCPUs (AMD EPYC)."]}}